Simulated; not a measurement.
{"formula": "W2GaSi3", "space_group": "P4mm", "property": "plasma frequency and Fermi velocity", "method": {"name": "r²SCAN", "program": "The DFT code and BoltzTraP2 26.3.1", "known_error": "In our tests on 28 metals, its plasma frequencies missed the measured ones by 13% in the median and were mostly too high, most of all in the magnets Fe and FeSn, at 1.7 and 2.6 times the measured."}, "notes": ["BoltzTraP2 interpolated the bands from 234 irreducible k-points. The sums over the Fermi surface are at 300 K, without spin–orbit coupling. The plasma frequency is Drude's, unscreened. All electrons are taken to have one mean free path λ, which isn't calculated. Correlations that make electrons heavier are left out."], "structure": {"cell": {"a": 3.217, "c": 8.035}, "sites": [["W", "1a", 0, 0, 0], ["W", "1b", 0.5, 0.5, 0.4825], ["Ga", "1a", 0, 0, 0.6633], ["Si", "1a", 0, 0, 0.3289], ["Si", "1b", 0.5, 0.5, 0.161], ["Si", "1b", 0.5, 0.5, 0.833]], "relaxed_in": "r²SCAN", "starting_structure": "a guess, made by putting other elements into another crystal's structure, and relaxing or resizing it with learned potentials"}, "values": {"plasma_frequency_eV": 3.67, "rms_fermi_velocity_1e5_m_per_s": 4.86, "resistivity_times_mean_free_path_1e-16_ohm_m2": 18.4, "lowest_plasma_frequency_eV": 2.28, "highest_plasma_frequency_eV": 4.2, "resistivity_times_mean_free_path_along_best_axis_1e-16_ohm_m2": 14.3, "resistivity_times_mean_free_path_along_worst_axis_1e-16_ohm_m2": 43.3}, "ground_state": {"method": "r²SCAN", "program": "dft", "energy_above_hull_meV_per_atom": 64, "magnetic_order": "none"}, "notes_on_the_results": {"notes": ["The plasma frequency is 4.20 eV in the ab plane and 2.28 along c, with a root mean square of 3.67. On their own k-mesh, these sums have 0.30 states per eV and atom at the Fermi level.", "The resistivity times λ is 14.3 × 10⁻¹⁶ Ω m² in the ab plane and 43.3 along c, with a harmonic mean of 18.4."]}, "run_times": {"this_property": ["r²SCAN single point with band energies, 3 runs (6 atoms, 576 k-points): from 13 s (bands at 92 k-points) to 24 s (bands at 320 k-points) on 4 vCPUs (AMD EPYC), summing to 56 s.", "BoltzTraP2, band interpolation and Boltzmann transport, 2 runs (6 atoms, 4 bands): 5 s (92 irreducible k-points) and 6 s (234 irreducible k-points) on 4 vCPUs (AMD EPYC).", "Together these used 4.5 vCPU-minutes."]}}